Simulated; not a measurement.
{"formula": "Ba3Ag4Sn8", "space_group": "C2/m", "property": "plasma frequency and Fermi velocity", "method": {"name": "r²SCAN", "program": "The DFT code and BoltzTraP2 26.3.1", "known_error": "In our tests on 28 metals, its plasma frequencies missed the measured ones by 13% in the median and were mostly too high, most of all in the magnets Fe and FeSn, at 1.7 and 2.6 times the measured."}, "notes": ["BoltzTraP2 interpolated the bands from 2781 irreducible k-points. The sums over the Fermi surface are at 300 K, without spin–orbit coupling. The plasma frequency is Drude's, unscreened. All electrons are taken to have one mean free path λ, which isn't calculated. Correlations that make electrons heavier are left out."], "values": {"plasma_frequency_eV": 3.19, "rms_fermi_velocity_1e5_m_per_s": 6.39, "resistivity_times_mean_free_path_1e-16_ohm_m2": 32.4, "lowest_plasma_frequency_eV": 2.41, "highest_plasma_frequency_eV": 3.79, "resistivity_times_mean_free_path_along_best_axis_1e-16_ohm_m2": 23.9, "resistivity_times_mean_free_path_along_worst_axis_1e-16_ohm_m2": 54.6}, "structure": {"cell": {"a": 18.37, "b": 6.947, "c": 6.748, "beta": 99.13}, "sites": [["Ba", "2a", 0, 0, 0], ["Ba", "4i", 0.3292, 0, 0.6681], ["Ag", "4h", 0, 0.2105, 0.5], ["Ag", "4i", 0.2097, 0, 0.1628], ["Sn", "4i", 0.1301, 0, 0.4752], ["Sn", "4i", 0.4752, 0, 0.1984], ["Sn", "8j", 0.1622, 0.2578, 0.8321]], "relaxed_in": "r²SCAN", "starting_structure": "a guess, made by putting other elements into another crystal's structure, and relaxing or resizing it with learned potentials"}, "ground_state": {"method": "r²SCAN", "program": "dft", "energy_above_hull_meV_per_atom": 0, "magnetic_order": "none"}, "notes_on_the_results": {"notes": ["The plasma frequency is 3.79 eV along b, 3.22 at 7° from the normal to the ab plane and 2.41 at 7° from a, with a root mean square of 3.19. On their own k-mesh, these sums have 0.27 states per eV and atom at the Fermi level.", "The resistivity times λ is 23.9 × 10⁻¹⁶ Ω m² along b, 30.9 at 10° from the normal to the ab plane and 54.6 at 10° from a, with a harmonic mean of 32.4."]}, "run_times": {"this_property": ["r²SCAN single point with band energies, 11 runs (15 atoms, 120 k-points): from 19 s (bands at 57 k-points) to 1.8 min (bands at 927 k-points) on 16 vCPUs (AMD EPYC), summing to 11 min.", "BoltzTraP2, band interpolation and Boltzmann transport, 5 runs (15 atoms, 5 bands): from 2 s (57 irreducible k-points) to 44 s (2,781 irreducible k-points) on 4 vCPUs (AMD EPYC), summing to 57 s.", "Together these used 3.1 vCPU-hours."]}}